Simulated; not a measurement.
{"series": "Local modes of S_C–Si_C in 4H-SiC, by charge", "what_changes": "the charge", "about": "These values are gathered from the members' own records, and the series may have further members that aren't given here. A pair of members is compared in the methods that have both. The methods disagree on it if two put it in opposite orders, each by more than any stated margin, and it's otherwise too close to tell if one is within that margin. Signs are counted likewise. A percentage is null where the mean size is within the margin. Agreement between methods doesn't show that they're right.", "quantities": [{"quantity": "the harmonic wavenumber of the highest local vibrational mode of the defect's light atoms and their neighbours, in cm⁻¹", "methods_and_checks": ["Plane-wave PAW DFT in VASP, by finite displacements, in cells of 64 to 224 sites. Each method relaxes the defect itself, on one fixed lattice. A mode counts as local only outside the host's phonon bands, so a defect with none may still vibrate faster than one whose mode lies in a gap between them. Another method's value is for the mode that is highest in r²SCAN, though it may not be that method's own highest. It's r²SCAN's value times their ratio, which may be from a smaller cell or fewer k-points. A small v is a vacancy. For modes of heavier atoms, r²SCAN passed a check against 45 measured lines in semiconductors, with none in an oxide. It found no mode for one. Its harmonic values of the rest were 2.0% off on average and 9% at worst, and its changes between defects in one host were 8% off, with the right sign in 269 of the 270 that were over 3%. HSE06 was about 2% off, and PBEsol and RPBE 3 to 4% too low."], "members": [{"member": "0", "note": "In r²SCAN it lies in the gap between the host's phonon bands, from 627 to 740 cm⁻¹. The light atom with the largest share is Si (48%), which is nearest to Si at 2.13 Å and Si at 2.14 Å.", "r²SCAN": 687.0, "HSE06": 687.0, "PBEsol": 666.0, "RPBE": 675.0}, {"member": "+2", "note": "In r²SCAN it lies in the gap between the host's phonon bands, from 627 to 740 cm⁻¹. The light atom with the largest share is Si (47%), which is nearest to Si at 2.13 Å and Si at 2.14 Å.", "r²SCAN": 692.0, "HSE06": 691.0, "PBEsol": 671.0, "RPBE": 679.0}], "agreement": {"margin": 10.0, "all methods": {"on_each_member's_sign": {"agree": 2, "disagree": 0}, "on_each_pair's_order": {"agree": 0, "disagree": 0, "too_close_to_tell": 1}}, "HSE06 against r²SCAN": {"on_each_member's_sign": {"agree": 2, "disagree": 0}, "on_each_pair's_order": {"agree": 0, "disagree": 0, "too_close_to_tell": 1}, "mean_difference": -0.5, "mean_absolute_difference_as_percent_of_the_mean_size": 0.1, "mean_absolute_difference_in_changes_between_members_as_percent_of_their_mean_size": null}, "PBEsol against r²SCAN": {"on_each_member's_sign": {"agree": 2, "disagree": 0}, "on_each_pair's_order": {"agree": 0, "disagree": 0, "too_close_to_tell": 1}, "mean_difference": -21.0, "mean_absolute_difference_as_percent_of_the_mean_size": 3.0, "mean_absolute_difference_in_changes_between_members_as_percent_of_their_mean_size": null}, "RPBE against r²SCAN": {"on_each_member's_sign": {"agree": 2, "disagree": 0}, "on_each_pair's_order": {"agree": 0, "disagree": 0, "too_close_to_tell": 1}, "mean_difference": -12.5, "mean_absolute_difference_as_percent_of_the_mean_size": 1.8, "mean_absolute_difference_in_changes_between_members_as_percent_of_their_mean_size": null}}}]}